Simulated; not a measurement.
{"title": "Diffusion of Ir through Ti₂N, as an interstitial", "series": ["Guests in Ti₂N, between the sites", "Ir in conducting nitrides, between the sites"], "method": "Plane-wave PAW DFT in our DFT code, in a neutral periodic cell of the ideal crystal, of fixed size, at 0 K, with no zero-point energy or spin–orbit coupling. The learned potential PET-MAD-S 1.6 proposed starting structures, and gives none of the values. r²SCAN relaxed them with quicker settings: a 2×2×2 k-mesh, a smearing of 0.2 eV, coarser grids, larger cores for a host's late metals, and plane waves that fade out around 390 eV. r²SCAN's energies are single points at those structures, on a 6×6×6 mesh (interpolated from a coarser one) with that cutoff at 570 eV and a search for lower electronic and magnetic states, and are extrapolated from a smearing of 0.1 eV to none. PBEsol, RPBE and optB86b-vdW gave single points on the coarse mesh, with spin only where r²SCAN has moments and with those structures stretched to each one's own lattice, and take r²SCAN's correction for the mesh.", "search": "The potential found 17 forms and tried 67 paths between them. r²SCAN then made 27 relaxations, screened the saddles that could matter by single points, and made 38 climbing-image elastic bands, from bent starts. No saddle's vibrations were calculated. The search lets the guest push out a host atom that stays near, but adds no other defect to the ideal crystal. This is diffusion through the perfect lattice, while in a real film grain boundaries are often much faster.", "definitions": "The migration barrier is the highest saddle of the lowest path found on which the guest can travel without end, over the defect's lowest form. The highest saddle over the guest's own element is the solution energy plus the barrier. The guest comes from face-centred cubic Ir. A relaxation volume is by how much the defect would swell the crystal at a fixed shape (which the bulk modulus also assumes), and directions are on the conventional cell's three axes.", "known_errors": "Interstitials' barriers in compounds haven't been checked against measurements. In tests, a final mesh 1.6 times as dense moved 9 barriers by 0.01 eV on average (0.4% of their size, and 0.03 eV at most), and 21 vacancies' formation energies by 0.03 eV on average (1.4% of their size, and 0.13 eV at most). Cells of twice the size moved 14 barriers by 0.09 eV on average (3.0% of their size, and 0.39 eV at most), and 12 vacancies' formation energies by 0.07 eV on average (2.3% of their size, and 0.29 eV at most). VASP in our DFT code's place moved 7 barriers by 0.01 eV on average (0.3% of their size, and 0.02 eV at most), and 4 vacancies' formation energies by 0.01 eV on average (0.3% of their size, and 0.02 eV at most). The search can miss a lower path or form. Of 53 routes that a test searched again, twice as hard and with other potentials, 4 ended with a saddle or a resting form over 0.1 eV lower, and 2 with one that much higher, by up to 23% of the barrier. ", "doubts": ["Some of these results are doubtful; see the notes after them."], "host": {"name": "Ti₂N", "structure": "anti-rutile", "space_group": "P4_2/mnm (136)", "r²SCAN lattice constants, Å": [4.935, 4.935, 3.023], "r²SCAN bulk modulus, GPa": 217, "supercell": "96 sites, at least 11.57 Å from their images", "formation energy, eV per atom": {"r²SCAN": -1.47, "PBEsol": -1.47, "RPBE": -1.18, "optB86b-vdW": -1.45}, "r²SCAN chemical potentials, in eV from the pure elements'": {"Ti-rich": {"Ti": 0.0, "N": -4.4}, "N-rich": {"Ti": -2.2, "N": 0.0}}}, "values": {"migration barrier, eV": {"r²SCAN": 0.55, "PBEsol": 0.42, "RPBE": 0.46, "optB86b-vdW": 0.48}, "solution energy, eV": {"r²SCAN": 3.9, "PBEsol": 4.15, "RPBE": 3.88, "optB86b-vdW": 3.8}, "highest saddle over the guest's own element, eV": {"r²SCAN": 4.45, "PBEsol": 4.57, "RPBE": 4.33, "optB86b-vdW": 4.28}, "directions": "That barrier is for travel along [0 0 1] or any equivalent.", "migration barrier in all three dimensions, eV": {"r²SCAN": 2.15, "PBEsol": 2.23, "RPBE": 1.9, "optB86b-vdW": 2.17}, "agreement": "r²SCAN, PBEsol, RPBE and optB86b-vdW put the migration barrier from 0.42 to 0.55 eV, a spread of 24% of r²SCAN's value."}, "rates": {"about": "Each is log₁₀ of a rate in s⁻¹, as ν exp(−E/kT) with that functional's energy. ν is 1.9 THz, the frequency in a sine-shaped well of the limiting hop's r²SCAN height, length and mass. That leaves out the entropy and the number of equivalent hops, which can add two or more decades, and an error of 0.1 eV is 0.75 decades at 400 °C.", "one interstitial's passages over the highest saddle": {"100 °C": {"r²SCAN": 4.9, "PBEsol": 6.6, "RPBE": 6.1, "optB86b-vdW": 5.8}, "400 °C": {"r²SCAN": 8.2, "PBEsol": 9.1, "RPBE": 8.9, "optB86b-vdW": 8.7}, "800 °C": {"r²SCAN": 9.7, "PBEsol": 10.3, "RPBE": 10.1, "optB86b-vdW": 10.0}}}, "the lowest form, in r²SCAN": {"form": "The guest lies off the sites, 1.37 Å from the nearest. Empty or shared sites: Ti (1.4 Å from the guest), N (1.8 Å from the guest). An atom of Ti (2.2 Å from the guest) lies off the sites, 2.07 Å from an atom of N. An atom of N (3.2 Å from the guest) lies off the sites, 1.96 Å from an atom of Ti.", "guest's nearest atoms' distances, Å": {"Ti": [2.17, 2.32, 2.46, 2.47, 2.68], "N": [2.81]}, "guest's moment, μB": 0.0, "relaxation volume, Å³": 16.1, "atoms around the guest (x y z from it, Å)": "Ti -0.72 2.02 -0.35; Ti -1.04 -1.58 1.35; Ti 1.74 -1.72 -0.27; Ti -0.93 -1.45 -1.77; Ti 2.21 0.93 1.22; N 0.68 2.43 1.24; Ti 2.14 0.89 -1.75; Ti -0.31 1.24 2.66; N 0.69 -2.75 1.24; N 0.69 2.44 -1.81; Ti -2.80 0.83 1.26; N 3.17 -0.17 -0.27; N -1.82 -2.62 -0.27; N 0.70 -2.71 -1.77; N -1.81 -0.21 2.78; Ti -2.82 0.84 -1.79; Ti -0.32 1.29 -3.23"}, "the highest saddle, in r²SCAN": {"on a hop in which": "the guest moves 1.56 Å", "guest's nearest atoms' distances, Å": {"Ti": [2.19, 2.32, 2.45, 2.45, 2.55, 2.55], "N": [2.63, 2.67, 2.76, 2.76]}, "guest's moment, μB": 0.0, "relaxation volume, Å³": 15.9, "atoms around the guest (x y z from it, Å)": "Ti -1.49 1.61 0.00; Ti 1.20 -1.99 0.00; Ti 1.69 0.86 -1.55; Ti 1.69 0.86 1.55; Ti -1.53 -1.38 -1.50; Ti -1.53 -1.38 1.50; N -2.61 -0.28 0.00; N 2.65 -0.32 0.00; N 0.01 2.30 -1.52; N 0.01 2.30 1.52; N 0.03 -2.80 -1.51; N 0.03 -2.80 1.51; Ti -0.94 1.18 -2.95; Ti -0.94 1.18 2.95; Ti 1.01 3.20 0.00"}, "path": {"about": "Energies here are r²SCAN's with the quicker settings, over form A, which is the lowest with the final ones. These hops can be repeated without end, and each round advances the guest by 1.51 Å along [0 0 1] on average.", "forms": {"A": {"energy, eV": 0.0, "form": "The guest lies off the sites, 1.37 Å from the nearest. Empty or shared sites: Ti (1.4 Å from the guest), N (1.8 Å from the guest). An atom of Ti (2.2 Å from the guest) lies off the sites, 2.07 Å from an atom of N. An atom of N (3.2 Å from the guest) lies off the sites, 1.96 Å from an atom of Ti."}, "B": {"energy, eV": 0.2, "form": "The guest lies off the sites, 1.68 Å from the nearest."}}, "hops": [{"from": "B", "to": "B", "in which": "the guest moves 1.56 Å", "top, eV": 0.55}]}, "notes_on_the_results": {"doubts": ["With the quicker settings r²SCAN also found a structure 0.22 eV under the lowest interstitial, in which the defect has come apart or disordered the host. It isn't counted."]}, "run_times": ["r²SCAN relaxation of the perfect supercell, in our DFT code (96 atoms): 59 s on 16 vCPUs (AMD EPYC).", "r²SCAN single points at the full cutoff, on the fine mesh with a search for lower electronic states, and on the coarse mesh, in our DFT code (96 atoms): 983 s on 16 vCPUs (AMD EPYC).", "single points in PBEsol, RPBE, optB86b-vdW, in our DFT code (96 atoms): 443 s on 8 vCPUs (Intel Xeon).", "relaxations of a reference crystal or molecule in each functional, in our DFT code, 8 runs (1 to 6 atoms): 7 to 59 s each on 8 vCPUs (AMD EPYC).", "a search for forms and paths with the learned potential PET-MAD-S 1.6, which only proposes structures (97 atoms): 2,540 s on 8 vCPUs (AMD EPYC).", "a stretch of the search for the lowest path, which is many r²SCAN relaxations and elastic bands, in our DFT code (97 atoms): 653 s on one H100.", "r²SCAN single points at the full cutoff, on the fine mesh with a search for lower electronic states, and on the coarse mesh, in our DFT code, 4 runs (97 atoms): 33 to 37 s each on one H100.", "single points in PBEsol, RPBE, optB86b-vdW, in our DFT code (97 atoms): 22 s on one H100."]}